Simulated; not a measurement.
{"series": "O replaced by S (1/3 for each (1×1) cell), on bare (110) faces of the class: oxide", "what_changes": "the material, and with it the slab's cell and thickness", "about": "These values are gathered from the members' own records, and the series may have further members that aren't given here. A pair of members is compared in the methods that have both. The methods disagree on it if two put it in opposite orders, each by more than any stated margin, and it's otherwise too close to tell if one is within that margin. Signs are counted likewise. A percentage is null where the mean size is within the margin. Agreement between methods doesn't show that they're right.", "quantities": [{"quantity": "the mean energy of O(surface) + H₂S(g) → S(surface) + H₂O(g), in eV", "methods_and_checks": ["r²SCAN+rVV10, on the lowest structures that a search on learned potentials and DFT's relaxations found. A mean or a change counts from the starting surface. RPBE, rev-vdW-DF2 and HSE06 are single points on the r²SCAN+rVV10 structures and lattice, and of those only rev-vdW-DF2 has dispersion. The cell keeps the untreated lattice, so a modified layer can be strained. Energies have no zero-point, thermal or spin–orbit terms, and none is a barrier. These values haven't been checked against measurements."], "members": [{"member": "bare rutile GeO₂(110), at 1.9 per nm²", "note": "The added atoms lie on the surface, and break none of its back bonds.", "r²SCAN+rVV10": 0.05, "RPBE": 0.17, "rev-vdW-DF2": 0.01, "HSE06": 0.02}, {"member": "bare rutile SnO₂(110), at 1.6 per nm²", "note": "The added atoms lie on the surface, and break none of its back bonds.", "r²SCAN+rVV10": -0.67, "RPBE": -0.51, "rev-vdW-DF2": -0.66, "HSE06": -0.73}, {"member": "bare rutile TiO₂(110), at 1.7 per nm²", "note": "The added atoms lie on the surface, and break none of its back bonds.", "r²SCAN+rVV10": 0.68, "RPBE": 0.89, "rev-vdW-DF2": 0.67, "HSE06": 0.71}], "agreement": {"margin": 0.03, "all methods": {"on_each_member's_sign": {"agree": 2, "disagree": 0, "too_close_to_tell": 1}, "on_each_pair's_order": {"agree": 3, "disagree": 0}}, "RPBE against r²SCAN+rVV10": {"on_each_member's_sign": {"agree": 3, "disagree": 0}, "on_each_pair's_order": {"agree": 3, "disagree": 0}, "mean_difference": 0.163, "mean_absolute_difference_as_percent_of_the_mean_size": 35.0, "mean_absolute_difference_in_changes_between_members_as_percent_of_their_mean_size": 6.7}, "rev-vdW-DF2 against r²SCAN+rVV10": {"on_each_member's_sign": {"agree": 2, "disagree": 0, "too_close_to_tell": 1}, "on_each_pair's_order": {"agree": 3, "disagree": 0}, "mean_difference": -0.0133, "mean_absolute_difference_as_percent_of_the_mean_size": 4.3, "mean_absolute_difference_in_changes_between_members_as_percent_of_their_mean_size": 3.7}, "HSE06 against r²SCAN+rVV10": {"on_each_member's_sign": {"agree": 2, "disagree": 0, "too_close_to_tell": 1}, "on_each_pair's_order": {"agree": 3, "disagree": 0}, "mean_difference": -0.02, "mean_absolute_difference_as_percent_of_the_mean_size": 8.6, "mean_absolute_difference_in_changes_between_members_as_percent_of_their_mean_size": 6.7}}}, {"quantity": "the rise of the vacuum level over the slab's inside, in eV", "methods_and_checks": ["r²SCAN+rVV10, on the lowest structures that a search on learned potentials and DFT's relaxations found. A mean or a change counts from the starting surface. RPBE, rev-vdW-DF2 and HSE06 are single points on the r²SCAN+rVV10 structures and lattice, and of those only rev-vdW-DF2 has dispersion. The cell keeps the untreated lattice, so a modified layer can be strained. Energies have no zero-point, thermal or spin–orbit terms, and none is a barrier. These values haven't been checked against measurements."], "members": [{"member": "bare rutile GeO₂(110), at 1.9 per nm²", "r²SCAN+rVV10": -0.03, "RPBE": -0.02, "rev-vdW-DF2": -0.08, "HSE06": -0.04}, {"member": "bare rutile SnO₂(110), at 1.6 per nm²", "r²SCAN+rVV10": 0.07, "RPBE": 0.08, "rev-vdW-DF2": 0.01, "HSE06": 0.06}, {"member": "bare rutile TiO₂(110), at 1.7 per nm²", "r²SCAN+rVV10": 0.2, "RPBE": 0.21, "rev-vdW-DF2": 0.16, "HSE06": 0.2}], "agreement": {"margin": 0.03, "all methods": {"on_each_member's_sign": {"agree": 1, "disagree": 0, "too_close_to_tell": 2}, "on_each_pair's_order": {"agree": 3, "disagree": 0}}, "RPBE against r²SCAN+rVV10": {"on_each_member's_sign": {"agree": 2, "disagree": 0, "too_close_to_tell": 1}, "on_each_pair's_order": {"agree": 3, "disagree": 0}, "mean_difference": 0.01, "mean_absolute_difference_as_percent_of_the_mean_size": 10.0, "mean_absolute_difference_in_changes_between_members_as_percent_of_their_mean_size": 0.0}, "rev-vdW-DF2 against r²SCAN+rVV10": {"on_each_member's_sign": {"agree": 1, "disagree": 0, "too_close_to_tell": 2}, "on_each_pair's_order": {"agree": 3, "disagree": 0}, "mean_difference": -0.05, "mean_absolute_difference_as_percent_of_the_mean_size": 50.0, "mean_absolute_difference_in_changes_between_members_as_percent_of_their_mean_size": 8.7}, "HSE06 against r²SCAN+rVV10": {"on_each_member's_sign": {"agree": 2, "disagree": 0, "too_close_to_tell": 1}, "on_each_pair's_order": {"agree": 3, "disagree": 0}, "mean_difference": -0.00667, "mean_absolute_difference_as_percent_of_the_mean_size": 6.7, "mean_absolute_difference_in_changes_between_members_as_percent_of_their_mean_size": 4.3}}}]}